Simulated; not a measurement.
{"material": "P4/mmm FePt(001) on Fm-3m PbSe(100)", "family": "metals on semiconductors and insulators", "design": {"substrate": "PbSe", "film": "FePt", "fit": 1}, "method": "One abrupt interface between two stoichiometric slabs in vacuum, at 0 K, with the film strained to the substrate. Indices are on the axes of each space group's standard setting. Each crystal was relaxed beforehand in r²SCAN+rVV10 in VASP. The learned potential PET-MAD ranked its faces and endings, and with D3 chose the arrangement, and but for magnetic metals and some other magnets set the film's thinning and inner displacements and each slab's far face, which DFT holds as they are. r²SCAN+rVV10 in our DFT code (PAW, 480 eV, dipole correction) relaxed up to 6 Å on each side of the interface, and the same atoms of each slab alone, for up to three pairs of endings. The values are those of the pair with the highest work of separation less the cost of its two cuts, which is the potential's less what the bare slabs gain in DFT. Band edges are those of the unstrained bulk crystals in HSE06, plus any spin–orbit shift, lined up by the atoms' potentials in each slab's middle, and followed to the interface along any field there. The spin–orbit shifts of PbSe are HSE06's own, on that build. They're how far the whole zone's edges move, against the mean potential, when the coupling is turned on.", "check_against_measurements": {"summary": "The barriers were compared with published measurements on 249 pairs, whatever face was measured and with a pair's two barriers related by its measured gap, and were 0.45 eV off for electrons and 0.53 for holes (root mean square), with the largest misses on wide gaps. Their differences between two substrates under one metal beat predicting none, though for electrons only narrowly without the gaps of over 5 eV, but those between two metals on one substrate didn't: they were 0.44 eV off against 0.38, though 70% of those measured at 0.2 eV or more had the right sign. The works were compared with those of 62 pairs, mostly from liquid drops on ceramics or glass and then raised by 28% (the median by which the solid metals' calculated surface energies exceed their liquids' measured surface tensions), and were 0.76 J/m² too high on average, most of all on nitrides, SiC and diamond, and their differences were worse than predicting none (1.04 against 0.54 J/m²). The dipole is unchecked. Where two metals' barriers were calculated to differ by 0.65 eV or more, the measured difference was typically a third of that, so a ranking of metals is the calculation's, and may not hold in real contacts. The 25 electron barriers that were calculated at 0.6 eV or less, with 1.5 eV or more for holes, were 0.5 eV too low on average. About a fifth of the library was added after this comparison: most of its magnets, ordered alloys and semimetals, every crystal of over 24 atoms, and those with Pr, Nd or a noble gas. Eleven electron barriers with those metals, seven of them Cr's, were then 0.77 eV off, or 0.43 without Cr on BN, which was 2.2 eV too low. Three more were stopped unfinished.", "properties": {"electron barrier": {"bar": "missed, with an error in a change of substrate of 0.63 eV, against a bar of 0.40 and 1.31 for predicting no change", "least_change_taken_as_resolved": "0.65 eV"}, "hole barrier": {"bar": "missed, with an error in a change of substrate of 0.80 eV, against a bar of 0.40 and 1.71 for predicting no change", "least_change_taken_as_resolved": "0.8 eV"}}, "failed": {"a barrier's change between two metals on one substrate": "an error of 0.44 eV, against a bar of 0.40 and 0.38 for predicting no change", "work of separation": "an error in a change of 1.04 J/m², against a bar of 0.45 and 0.54 for predicting no change"}}, "known_limit": "Against measurements of liquid metals on crystals with a gap, this method's works of separation did worse than predicting no change. They are those of ideal, clean faces, and can be many times the measured ones, above all on diamond, SiC and nitrides. Our DFT code often warns that a k-mesh, which is shifted off Γ, lacks the crystal's symmetry. For 107 bulk crystals with that warning, the HSE06 gaps were within 0.1 eV of VASP's. Its effect on the slabs is untested.", "warnings": ["Nothing tests how far the two crystals would react in time, or whether this interface could be grown. Other faces, endings or oxygen contents can give very different values."], "caution": "Some of these results are doubtful; see the notes after them.", "substrate": {"formula": "PbSe", "space_group": "Fm-3m", "lattice_lengths_A": [6.145, 6.145, 6.145], "face": "(100)", "cells_in_the_ending": 1, "outer_planes_before_relaxing": "PbSe, PbSe at 3.1 Å", "on_the_relaxed_bare_face": "each element's outermost atom lies at a depth of 0.0 Å for Se and 0.1 Å for Pb", "hse06_gap_eV": 0.15, "r2scan_rvv10_gap_without_spin_orbit_coupling_eV": 0.57, "spin_orbit_coupling_included": true, "bare_ionisation_energy_eV": 4.51, "bare_electron_affinity_eV": 4.36}, "film": {"formula": "FePt", "space_group": "P4/mmm", "lattice_lengths_A": [2.727, 2.727, 3.709], "face": "(001)", "cells_in_the_ending": 1, "outer_planes_before_relaxing": "Fe, Pt at 1.9 Å", "on_the_relaxed_bare_face": "each element's outermost atom lies at a depth of 0.0 Å for Fe and 1.8 Å for Pt", "note": "The lattice lengths are the unstrained crystal's, and the bare levels the strained film's.", "bare_work_function_eV": 4.5}, "fit": "5 cells of FePt(001) on 2 of PbSe(100), with [2-10] along [001], in 37.8 Å² and 72 atoms; the film is strained by +0.8% and +0.8% in the plane and −0.8% along its normal", "values": {"electron_barrier_eV": null, "hole_barrier_eV": null, "work_of_separation_J_per_m2": 1.98, "shortest_distance_across_A": 2.41, "interface_dipole_eV": null}, "standard_errors": {"electron_barrier_eV": null, "hole_barrier_eV": null, "interface_dipole_eV": null}, "definitions": {"electron_barrier_eV": "The substrate's conduction edge less the Fermi level.", "hole_barrier_eV": "The Fermi level less the substrate's valence edge.", "work_of_separation_J_per_m2": "The energy to part the interface into two relaxed slabs, with the film still strained.", "shortest_distance_across_A": "The shortest distance between an atom of the substrate and one of the film.", "interface_dipole_eV": "How far joining raises the film's levels against the substrate's, from where a common vacuum level puts them.", "standard_errors": "Rough allowances for tied endings, a field in a slab, charge in r²SCAN's bands or a semimetal's gap on the k-mesh. They aren't statistical, and leave out the method's own error."}, "search": ["the learned potential PET-MAD, with D3's dispersion, relaxed 32 placings of 2 pairs of endings, and has a work of separation of 3.35 J/m² for this one", "PbSe ends, before relaxing and in one cell of its face, in PbSe, PbSe at 3.1 Å", "FePt ends, before relaxing and in one cell of its face, in Fe, Pt at 1.9 Å", "the potential has no spin, and was given Cr in place of Fe", "in the search, ferromagnetic FePt kept its bulk's structure throughout"], "other_endings": [], "bonding": "shortest distance across 2.41 Å (Fe–Se, the film's atom first); contacts within 1.17 times their covalent radii and 0.7 Å of both atoms' shortest: Fe–Se 21.2 per nm² at 2.41–2.90 Å, Fe–Pb 13.2 per nm² at 2.85–3.21 Å", "structure": {"cell_A": [[4.345, 4.345, 0.0], [-4.345, 4.345, 0.0], [0.0, 0.0, 50.4]], "symbols": "Pb Se Pb Se Pb Se Pb Se Pb Se Pb Se Pb Se Pb Se Pb Se Pb Se Pb Se Pb Se Pb Se Pb Se Pb Se Pb Se Pt Fe Pt Fe Pt Fe Pt Fe Pt Fe Pt Fe Pt Fe Pt Fe Pt Fe Pt Fe Pt Fe Pt Fe Pt Fe Pt Fe Pt Fe Pt Fe Pt Fe Pt Fe Pt Fe Pt Fe", "substrate_atoms": 32, "positions_from_the_learned_potential_A": [[2.17, 2.17, 6.94], [-0.0, 8.68, 6.92], [4.34, 4.34, 9.82], [2.17, 2.17, 9.82], [2.17, 2.17, 13.03], [0.0, 0.0, 13.03], [0.0, 0.0, 16.1], [2.17, 2.17, 16.1], [2.17, 2.17, 19.17], [0.0, 0.0, 19.17], [0.0, 0.0, 22.24], [2.17, 2.17, 22.24], [-2.2, 6.47, 25.3], [0.03, 0.03, 25.18], [-1.96, 5.12, 28.36], [2.8, 3.73, 29.05], [2.17, 6.52, 6.94], [-0.0, 4.34, 6.92], [-0.0, 4.34, 9.82], [2.17, 6.51, 9.82], [-2.17, 2.17, 13.03], [0.0, 4.35, 13.03], [0.0, 4.35, 16.1], [-2.17, 2.17, 16.1], [-2.17, 2.17, 19.17], [0.0, 4.35, 19.17], [0.0, 4.35, 22.24], [-2.17, 2.17, 22.24], [-2.13, 2.15, 25.2], [0.03, 4.37, 25.27], [1.03, 6.6, 28.32], [-0.36, 2.21, 29.03], [-2.22, 5.46, 43.48], [1.26, 2.86, 41.64], [-2.22, 5.46, 39.8], [1.26, 2.86, 37.96], [-2.22, 5.46, 36.13], [1.26, 2.86, 34.29], [-2.22, 5.46, 32.45], [1.26, 2.86, 30.61], [0.39, 4.59, 43.48], [-0.48, 6.33, 41.64], [0.39, 4.59, 39.8], [-0.48, 6.33, 37.96], [0.39, 4.59, 36.13], [-0.48, 6.33, 34.29], [0.39, 4.59, 32.45], [-0.48, 6.33, 30.61], [1.26, 7.2, 43.48], [-3.96, 4.59, 41.64], [1.26, 7.2, 39.8], [-3.96, 4.59, 37.96], [1.26, 7.2, 36.13], [-3.96, 4.59, 34.29], [1.26, 7.2, 32.45], [-3.96, 4.59, 30.61], [-0.48, 1.99, 43.48], [-1.35, 3.73, 41.64], [-0.48, 1.99, 39.8], [-1.35, 3.73, 37.96], [-0.48, 1.99, 36.13], [-1.35, 3.73, 34.29], [-0.48, 1.99, 32.45], [-1.35, 3.73, 30.61], [2.99, 3.73, 43.48], [2.12, 5.46, 41.64], [2.99, 3.73, 39.8], [2.12, 5.46, 37.96], [2.99, 3.73, 36.13], [2.12, 5.46, 34.29], [2.99, 3.73, 32.45], [2.12, 5.46, 30.61]], "relaxed_positions_A": [[2.17, 2.17, 6.94], [-0.0, 8.68, 6.92], [4.34, 4.34, 9.82], [2.17, 2.17, 9.82], [2.17, 2.17, 13.03], [0.0, 0.0, 13.03], [0.0, 0.0, 16.1], [2.17, 2.17, 16.1], [2.17, 2.17, 19.17], [0.0, 0.0, 19.17], [0.0, 0.0, 22.24], [2.17, 2.17, 22.24], [-2.14, 6.63, 25.21], [-0.01, -0.0, 25.21], [-2.45, 4.83, 28.25], [2.7, 3.44, 28.94], [2.17, 6.52, 6.94], [-0.0, 4.34, 6.92], [-0.0, 4.34, 9.82], [2.17, 6.51, 9.82], [-2.17, 2.17, 13.03], [0.0, 4.35, 13.03], [0.0, 4.35, 16.1], [-2.17, 2.17, 16.1], [-2.17, 2.17, 19.17], [0.0, 4.35, 19.17], [0.0, 4.35, 22.24], [-2.17, 2.17, 22.24], [-2.05, 2.21, 25.2], [0.03, 4.32, 25.25], [0.72, 5.92, 28.19], [-0.68, 2.26, 28.9], [-2.41, 5.24, 43.5], [1.07, 2.63, 41.66], [-2.41, 5.24, 39.83], [1.07, 2.63, 37.99], [-2.41, 5.24, 36.15], [1.07, 2.65, 34.32], [-2.42, 5.23, 32.49], [1.1, 2.53, 30.66], [0.2, 4.37, 43.5], [-0.67, 6.11, 41.66], [0.2, 4.37, 39.83], [-0.67, 6.11, 37.99], [0.2, 4.37, 36.15], [-0.66, 6.07, 34.3], [0.21, 4.36, 32.37], [-0.73, 6.09, 30.65], [1.07, 6.98, 43.5], [-4.15, 4.37, 41.66], [1.07, 6.98, 39.83], [-4.15, 4.37, 37.99], [1.07, 6.98, 36.15], [-4.14, 4.35, 34.32], [1.05, 6.97, 32.42], [-4.18, 4.39, 30.58], [-0.67, 1.76, 43.5], [-1.54, 3.5, 41.66], [-0.67, 1.76, 39.83], [-1.54, 3.5, 37.99], [-0.67, 1.76, 36.15], [-1.53, 3.5, 34.3], [-0.67, 1.76, 32.51], [-1.61, 3.59, 30.68], [2.81, 3.5, 43.5], [1.94, 5.24, 41.66], [2.81, 3.5, 39.83], [1.94, 5.24, 37.99], [2.81, 3.5, 36.15], [1.9, 5.26, 34.3], [2.81, 3.5, 32.52], [2.03, 5.25, 30.66]], "largest_force_eV_per_A": 0.065}, "notes_on_the_results": {"warnings": ["Spin–orbit coupling may close or invert PbSe's gap, so its edges may be out by a few tenths of an eV.", "The joined cell has rearranged, moving an atom of Pb in PbSe by 2.0 Å, and another search could end elsewhere.", "The comparison with measurements had no search of the whole zone, and took every spin–orbit shift from r²SCAN, so it doesn't test how the edges of PbSe are found here."], "why_null": "Values of electron_barrier_eV, hole_barrier_eV and interface_dipole_eV that aren't known to be sound are left out."}, "run_times": ["structure search with the learned potential PET-MAD and D3 (72 atoms): 133 s on 16 vCPUs (AMD EPYC).", "r²SCAN+rVV10 potentials and edges of a bulk crystal in our DFT code (2 atoms): 4 s on 16 vCPUs (AMD EPYC).", "HSE06 band edges of a bulk crystal in our DFT code (2 atoms): 6 s on 16 vCPUs (AMD EPYC).", "r²SCAN+rVV10 relaxation of a slab in our DFT code, 3 runs (32 to 72 atoms): 76 to 2,488 s each on 16 vCPUs (AMD EPYC, Intel Xeon).", "r²SCAN+rVV10 single point of a slab in our DFT code (72 atoms): 199 s on 60 vCPUs (AMD EPYC).", "r²SCAN+rVV10 single point of a slab in our DFT code, 2 runs (32 to 40 atoms): 46 to 125 s each on 16 vCPUs (AMD EPYC).", "HSE06 band edges of PbSe, at listed points and over the zone, in our DFT code (2 atoms): 9 s on 16 vCPUs (Intel Xeon).", "HSE06 band edges of PbSe over the zone, without and with spin–orbit coupling, each started from r²SCAN, in our DFT code (2 atoms): 41 s on 16 vCPUs (Intel Xeon)."]}